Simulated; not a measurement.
{"property": "local vibrational modes of a defect", "host": "hafnon, HfSiO₄", "formula": "HfSiO4", "defect": "P on a site of Si paired with Si on a site of Hf", "symbol": "P_Si–Si_Hf", "charge": "+1", "space_group_of_the_host": "I4_1/amd", "series": ["Local modes of P on a site of Si paired with another defect, in hafnon, HfSiO₄", "Local modes of P_Si–Si_Hf in hafnon, HfSiO₄, by charge", "Local modes of P_Si–Si_Hf(+1) across hosts"], "method": "Every value is calculated by DFT, and not measured, in the plane-wave PAW program VASP 6.6.1, and is in the meta-GGA r²SCAN unless it's under another method's name. The cell has 96 sites, on the lattice of r²SCAN in our DFT code, with one mean-value k-point, a cutoff of 500 eV and the PAW files Hf_sv_GW, O_GW_new, P_GW and Si. Its charge has a uniform background, and its forces no correction for that. Each run began with a rough one in PBEsol, from neutral atoms, whose mismatch in charge can set off a BRMIX warning there. The form and spin that it starts from were the lowest at this charge in HSE06, in a search of many sites, shapes and spins in our DFT code, on an earlier build, in which this charge is stable for some Fermi levels. That leaves out states whose carrier spreads into the host's bands. Such a search misses a lower form in about 4% of cases. r²SCAN relaxed that start, and moved the light atom (P#1) by ±0.02 Å along three axes. The other force constants began as the perfect supercell's in r²SCAN, with guessed springs for new bonds. Those that a local mode needs were then calculated, by further moves along it, until at least 95% of it lay along calculated moves. That analysis is by our own code. To compare methods, the screened hybrid HSE06 and the GGAs PBEsol and RPBE were each set to relax the defect in that cell, and to move it there along the highest of those modes, up to three (only the highest of a degenerate set), allowing for a small change in their shape. All keep that one lattice. Each method's own would change its values. There is no dispersion term, spin–orbit coupling, temperature or zero-point expansion of the lattice.", "lab_check": "For modes of heavier atoms, r²SCAN passed a check against 45 measured lines in semiconductors, with none in an oxide. It found no mode for one. Its harmonic values of the rest were 2.0% off on average and 9% at worst, and its changes between defects in one host were 8% off, with the right sign in 269 of the 270 that were over 3%. HSE06 was about 2% off, and PBEsol and RPBE 3 to 4% too low. Over both H and heavier atoms, 45 isotope shifts were 4.6% off. Most of the measured lines were read in abstracts, reviews and tables, and no mode in a gap of the host's bands was among them.", "known_error": "In 95 defects in oxides, nitrides and other crystals with wide gaps, a cell of about twice this size changed local modes by 0.5% on average and 2.6% at most, but for one that relaxed otherwise. A 2×2×2 k-mesh changed those of about 120 defects by 0.2% on average and 3% at most. Harder PAW files at 950 eV changed 115 defects' modes by 0.5% on average and 7% at most. Moving every atom changed three defects' by at most 0.2%. A mode near a band's edge can count as local in one cell and not in another, and one can be missed if it's weakly localised, above all in a gap, or if it lies mostly on a displaced neighbour. Under 1,000 cm⁻¹ HSE06's values, which come from its forces, are now and then rough. ", "definitions": "A local mode here lies outside the perfect crystal's phonon bands (over 1% above their top, or in a gap and 2.5% clear of them), and has at least 30% of its kinetic energy on the light atoms and their neighbours. The defect's other atoms may have modes of their own, which are given apart, and only where they were calculated and lie over 2% above the bands. The point group is that of the atoms within about 3 Å of the defect, to 0.05 Å. Modes that it makes degenerate are given as one, at their mean, since the cell's shape and its k-points can split them, and can lower the point group too. Wavenumbers are harmonic unless they're called anharmonic, and are for each element's commonest isotope. Whether a mode shows in infrared absorption or Raman scattering isn't calculated. A light atom's force constants and own wavenumbers are with every other atom held, along its three principal axes, and aren't lines of a spectrum. Its quartiles are those of the wavenumbers among which its kinetic energy along that axis is shared once all atoms move. Inside the host's bands these are rough, since they rest mostly on the perfect crystal's force constants, and are no sharp lines. A small v is a vacancy.", "notes": ["In the search r²SCAN preferred a somewhat different structure, so in r²SCAN this one may be metastable."], "structure_in_r²SCAN": {"shape": "One Si lies 0.64 Å from an 8-fold site of Hf, with 5 O at 1.74 to 1.88 Å and 1 Si at 2.54 Å. One P lies on a 4-fold site of Si, with 4 O at 1.51 to 1.57 Å. Those two atoms are 3.58 Å apart.", "point_group": "Cs", "atoms_Å": {"P#1": "0.000 0.000 0.000", "O#2": "-1.243 0.011 0.852", "O#3": "1.242 0.012 0.853", "O#4": "0.000 -1.173 -1.030", "O#5": "0.000 1.173 -1.038", "Si#6": "0.000 0.318 3.567"}, "largest_force_left_eV/Å": 0.007}, "electrons_in_r²SCAN": {"net_spin_μB": 0, "least_gap_within_one_spin_at_the_k_point_eV": 5.24, "energies_of_other_net_spins_above_it_unrelaxed_eV": {"2 μB": 5.18}}, "top_of_the_host's_phonon_bands_in_r²SCAN": "1117 cm⁻¹, from the force constants of a perfect cell of 180 sites. Those lack the long-range field of the longest longitudinal optical waves, which may lie higher, or in a gap. Without that field a gap among the optical bands can also close, and a mode in it then isn't listed.", "local_modes": [{"r²SCAN_wavenumber_cm⁻¹": 1170, "degeneracy": 1, "lies": "5% above the host's phonon bands, but so near them that the longest longitudinal optical waves, which the cell lacks, may reach it", "shares_of_its_kinetic_energy": {"P#1": 0.35, "O#2": 0.27, "O#3": 0.26}, "moves_for_a_longest_of_1": {"P#1": "0.83 0.00 0.00", "O#2": "-0.85 0.00 0.53", "O#3": "-0.84 -0.01 -0.53", "Si#6": "0.06 0.00 0.00"}, "changes_of_bonds_with_those_moves": {"P#1–O#2": 1.68, "P#1–O#3": -1.67}, "direction_of_P#1's_move": "90° from the c axis", "by_method_cm⁻¹": {"r²SCAN": 1170, "HSE06": 1179, "PBEsol": 1144, "RPBE": 1152}, "methods'_range_as_%_of_their_mean": 3.0}, {"r²SCAN_wavenumber_cm⁻¹": 1144, "degeneracy": 1, "lies": "2% above the host's phonon bands, but so near them that the longest longitudinal optical waves, which the cell lacks, may reach it", "shares_of_its_kinetic_energy": {"O#3": 0.26, "O#2": 0.26, "P#1": 0.23}, "moves_for_a_longest_of_1": {"P#1": "0.00 -0.03 -0.67", "O#2": "-0.85 0.01 0.53", "O#3": "0.85 0.01 0.53", "O#4": "0.00 0.19 0.16", "O#5": "0.00 -0.14 0.13"}, "changes_of_bonds_with_those_moves": {"P#1–O#2": 1.37, "P#1–O#3": 1.38, "P#1–O#4": -0.71, "P#1–O#5": -0.62}, "direction_of_P#1's_move": "2° from the c axis", "by_method_cm⁻¹": {"r²SCAN": 1144, "HSE06": 1152, "PBEsol": 1122, "RPBE": 1130}, "methods'_range_as_%_of_their_mean": 2.7}], "light_atoms_in_r²SCAN": [{"atom": "P#1", "neighbours_Å": {"O#2": 1.507, "O#3": 1.507, "O#4": 1.561, "O#5": 1.567}, "principal_axes": [{"axis": "-1.00 0.00 0.00", "force_constant_eV/Å²": 73.7, "own_wavenumber_cm⁻¹": 805, "quartiles_cm⁻¹": [350, 560, 1170]}, {"axis": "0.00 0.06 1.00", "force_constant_eV/Å²": 68.6, "own_wavenumber_cm⁻¹": 776, "quartiles_cm⁻¹": [390, 670, 1090]}, {"axis": "0.00 1.00 -0.06", "force_constant_eV/Å²": 49.3, "own_wavenumber_cm⁻¹": 658, "quartiles_cm⁻¹": [360, 550, 940]}]}], "bonds_by_method_Å": {"mean from P#1 to O#2, O#3, O#4 and O#5": {"r²SCAN": 1.535, "HSE06": 1.534, "PBEsol": 1.545, "RPBE": 1.545}}, "host_crystal": {"primitive_cell_Å": ["3.2906 3.2906 2.9854", "-3.2906 -3.2906 2.9854", "3.2906 -3.2906 -2.9854"], "supercell_matrices": {"96 sites": [[-2, 0, 0], [0, 0, -2], [-2, -2, -2]]}}, "run_times": ["r²SCAN relaxation, force constants and local modes, in VASP, in the small cell (96 atoms): 10,300 s on 16 vCPUs (AMD EPYC).", "HSE06 relaxation and displacements, in VASP, in the small cell (96 atoms): 3,274 s on 32 vCPUs (AMD EPYC).", "PBEsol relaxation and displacements, in VASP, in the small cell (96 atoms): 1,438 s on 16 vCPUs (AMD EPYC).", "RPBE relaxation and displacements, in VASP, in the small cell (96 atoms): 2,616 s on 16 vCPUs (AMD EPYC).", "r²SCAN single point at another spin, in VASP, in the small cell (96 atoms): 317 s on 16 vCPUs (AMD EPYC)."]}